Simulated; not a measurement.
{"material": "amorphous Si₆₉La₂₅Sr₆ oxynitride with 34% N", "family": "silicate, aluminate and oxynitride glasses", "design": {"Al": 0, "Mg": 0, "Sr": 6, "La": 25, "Y": 0, "Sc": 0, "Ta": 0, "Ti": 0, "nitrogen": 34}, "nominal_atomic_percent": {"Si": 27.05, "La": 9.8, "Sr": 2.35, "O": 40.13, "N": 20.67}, "method": "One small cell of this glass, which a learned potential quenched from the melt. r²SCAN in the DFT code relaxed the atoms without spin, in a cell whose volume the potential had set, and HSE06 was run on the result. A gap lies between a cell's highest filled and lowest empty levels at Γ, so tail and defect states count. The formation energy is from the elements' crystals and O₂ and N₂ molecules, with no correction. The quench is many orders of magnitude faster than any real melt's, and the glass has no hydrogen or pores, so a deposited film may be denser or lighter. This composition may crystallise, unmix or lose nitrogen when it is really melted.", "check_against_measurements": "None of these values has been checked against measurements.", "atoms_in_the_cell": {"La": 8, "N": 16, "O": 32, "Si": 21, "Sr": 2}, "shows_crystalline_order": false, "formation_energy_ev_per_atom": -2.502, "r2scan_gap_ev": 3.359, "hse06_gap_ev": 4.452, "relaxation": {"converged": true, "steps": 7, "energy_change_ev": -0.154, "largest_force_left_ev_per_angstrom": 0.05}, "structure_from_the_learned_potential": {"cubic_cell_side_angstrom": 10.336, "positions_angstrom": {"La": [[5.349, 2.115, 1.923], [0.938, 0.752, 0.06], [2.41, 1.115, 6.976], [9.196, 4.838, 10.099], [7.849, 8.662, 0.078], [3.874, 8.797, 0.024], [5.857, 9.265, 6.481], [5.207, 4.625, 5.425]], "N": [[9.372, 0.547, 4.556], [6.236, 2.574, 8.993], [4.246, 0.194, 3.04], [3.002, 3.527, 5.901], [3.38, 6.214, 4.59], [6.982, 0.177, 9.085], [6.64, 4.392, 3.452], [4.916, 7.845, 8.459], [8.548, 1.762, 7.246], [1.503, 9.54, 3.577], [1.981, 1.478, 4.335], [8.901, 2.167, 10.263], [6.388, 4.381, 0.634], [0.114, 1.319, 2.147], [0.352, 10.25, 6.936], [8.75, 8.728, 2.694]], "O": [[1.066, 6.858, 3.209], [8.961, 3.582, 2.392], [8.616, 3.754, 5.203], [8.909, 5.934, 3.742], [1.676, 4.221, 3.61], [1.133, 4.31, 0.067], [7.812, 1.099, 2.31], [7.525, 6.855, 8.862], [3.218, 7.808, 2.296], [1.097, 5.603, 5.722], [5.549, 5.081, 8.3], [0.482, 3.169, 6.596], [3.9, 3.909, 9.934], [7.145, 6.674, 1.995], [4.115, 3.107, 3.563], [5.26, 8.011, 3.863], [2.074, 2.33, 8.976], [8.148, 9.352, 6.419], [9.448, 6.678, 1.102], [5.906, 9.163, 1.485], [4.463, 0.808, 10.288], [4.738, 5.864, 2.234], [1.459, 8.837, 0.981], [3.458, 9.702, 5.533], [9.825, 9.522, 9.417], [0.41, 7.578, 7.751], [6.322, 6.668, 6.459], [6.71, 10.019, 4.025], [8.908, 4.506, 7.725], [2.077, 9.454, 8.68], [4.685, 0.674, 7.641], [2.151, 4.853, 8.055]], "Si": [[1.79, 5.753, 4.187], [2.956, 10.328, 4.099], [6.256, 5.293, 2.032], [8.259, 10.154, 3.415], [0.488, 9.115, 8.181], [5.481, 1.024, 9.015], [2.319, 3.882, 9.429], [6.07, 6.654, 8.118], [1.674, 4.286, 6.592], [1.613, 8.265, 2.476], [4.163, 6.932, 3.303], [9.021, 2.067, 1.656], [0.543, 0.676, 3.651], [7.837, 1.684, 8.932], [9.163, 3.28, 6.711], [2.662, 3.053, 4.271], [8.697, 7.06, 2.496], [8.304, 4.367, 3.71], [5.504, 9.42, 3.026], [5.532, 4.03, 9.571], [9.172, 0.293, 6.315]], "Sr": [[2.696, 7.44, 6.967], [8.909, 6.774, 6.458]]}}, "structure_relaxed_by_dft": {"cubic_cell_side_angstrom": 10.336, "positions_angstrom": {"La": [[5.401, 2.059, 1.908], [0.933, 0.765, 0.05], [2.418, 1.115, 6.97], [9.243, 4.877, 10.093], [7.855, 8.664, 0.051], [3.839, 8.809, 0.042], [5.877, 9.303, 6.565], [5.222, 4.612, 5.453]], "N": [[9.362, 0.553, 4.574], [6.234, 2.578, 9.018], [4.224, 0.16, 3.035], [3.009, 3.534, 5.866], [3.398, 6.214, 4.588], [6.959, 0.175, 9.047], [6.632, 4.412, 3.468], [4.942, 7.843, 8.488], [8.54, 1.761, 7.247], [1.478, 9.534, 3.602], [1.984, 1.469, 4.342], [8.895, 2.145, 10.271], [6.345, 4.367, 0.657], [0.118, 1.313, 2.156], [0.36, 10.272, 6.953], [8.719, 8.713, 2.75]], "O": [[1.086, 6.849, 3.218], [8.931, 3.563, 2.379], [8.623, 3.747, 5.191], [8.91, 5.916, 3.725], [1.695, 4.202, 3.575], [1.166, 4.362, 0.051], [7.817, 1.074, 2.31], [7.543, 6.827, 8.864], [3.221, 7.864, 2.351], [1.106, 5.606, 5.694], [5.569, 5.073, 8.287], [0.476, 3.175, 6.585], [3.889, 3.925, 9.892], [7.145, 6.654, 1.975], [4.13, 3.072, 3.536], [5.297, 7.987, 3.867], [2.057, 2.347, 8.952], [8.159, 9.354, 6.448], [9.463, 6.714, 1.116], [5.909, 9.184, 1.495], [4.451, 0.82, 10.293], [4.725, 5.887, 2.23], [1.445, 8.819, 0.993], [3.454, 9.68, 5.549], [9.832, 9.527, 9.414], [0.401, 7.58, 7.737], [6.33, 6.663, 6.468], [6.688, 10.056, 4.049], [8.872, 4.503, 7.713], [2.085, 9.425, 8.672], [4.674, 0.698, 7.646], [2.143, 4.866, 8.02]], "Si": [[1.812, 5.727, 4.163], [2.949, 10.303, 4.109], [6.233, 5.298, 2.034], [8.241, 10.155, 3.447], [0.493, 9.117, 8.181], [5.469, 1.038, 9.019], [2.315, 3.888, 9.396], [6.084, 6.646, 8.125], [1.676, 4.286, 6.567], [1.602, 8.268, 2.489], [4.17, 6.951, 3.303], [9.02, 2.048, 1.657], [0.537, 0.677, 3.665], [7.831, 1.678, 8.94], [9.154, 3.283, 6.711], [2.676, 3.041, 4.244], [8.677, 7.059, 2.495], [8.301, 4.354, 3.698], [5.51, 9.405, 3.042], [5.524, 4.04, 9.574], [9.179, 0.292, 6.328]], "Sr": [[2.7, 7.484, 6.928], [8.916, 6.774, 6.418]]}}, "run_times": ["a learned potential's quench at 7 K/ps in LAMMPS, 4 melts to a run, 4 runs (398 to 401 atoms): 4,131 to 4,451 s each on 4 vCPUs (AMD EPYC).", "a learned potential's quench of 6 small cells in LAMMPS (79 atoms): 230 s on 4 vCPUs (AMD EPYC).", "r²SCAN relaxation, 6 runs (77 to 79 atoms): 23 to 55 s each on 16 vCPUs (AMD EPYC, Intel Xeon).", "r²SCAN single point, 6 runs (77 to 79 atoms): 6 to 23 s each on 16 vCPUs (AMD EPYC, Intel Xeon).", "HSE06 single point, 6 runs (77 to 79 atoms): 13 to 22 s each on 16 vCPUs (AMD EPYC, Intel Xeon)."]}